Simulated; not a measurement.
{"formula": "K5SiO4(OH)", "space_group": "C2/m", "property": "orbital make-up of the electronic states", "method": {"name": "r²SCAN, with Löwdin's projections of the states", "program": "our DFT code", "known_error": "In our tests on 61 crystals, our DFT code and VASP agreed within 0.05 eV on a centre and 1 point on a share nine times in ten, but another choice of orbitals often changes a share by 10 to 60% of itself, and typically moves a centre by 0.1 eV, or by 0.3 for an early metal's d and 0.7 for a metal's p."}, "notes": ["Our DFT code projects the states on free atoms' orbitals, made orthogonal by Löwdin's method, and our own script averages over energy, so counts and shares are approximate.", "A shell's centre is the mean energy of the middle 80% of its filled states, over all its element's atoms, and its marks are the means around their 10% and 90% points. Its count includes its share of the bonds, so a formally empty shell has one too.", "What a shell has below the lowest energy that is counted, as in the 2s bands of N, O and F, is left out, so its count can be short.", "Energies are from the valence-band top, and states are counted down to −12 eV, or −17 for K 3p. A shell may have gaps between its marks, so its centre is a mean and needn't be a level. Weight in a distant band can pull a mark far out, and the centre too.", "The shares of the highest filled and the lowest empty state are means over any states that are degenerate with them. Those within 0.3 eV can differ, since a flatter band nearby can outweigh that state.", "The remaining notes are on the crystal's structure and ground state.", "The gap in r²SCAN is typically 20 to 30% too narrow, by our tests."], "caution": "Some of these results are doubtful; see the notes after them.", "values": {"filled_shells": {"K 3p": {"electrons_per_atom": 6.0, "centre_eV": -12.52, "lower_mark_eV": -13.0, "upper_mark_eV": -12.0}, "H 1s": {"electrons_per_atom": 0.3, "centre_eV": -5.08, "lower_mark_eV": -5.2, "upper_mark_eV": -5.0}, "Si 3p": {"electrons_per_atom": 0.9, "centre_eV": -2.92, "lower_mark_eV": -3.0, "upper_mark_eV": -2.1}, "O 2p": {"electrons_per_atom": 5.2, "centre_eV": -1.5, "lower_mark_eV": -4.0, "upper_mark_eV": -0.1}}, "shares_within_0.3_eV_of_the_valence_band_top_percent": {"O 2p": 97, "the rest": 3}, "shares_within_0.3_eV_of_the_conduction_band_bottom_percent": {"O 2p": 3, "H 1s": 1, "the rest": 96}, "shares_of_the_highest_filled_state_percent": {"O 2p": 97, "the rest": 3}, "shares_of_the_lowest_empty_state_percent": {"H 1s": 1, "O 2p": 1, "the rest": 98}}, "structure": {"cell": {"a": 7.041, "b": 10.273, "c": 11.445, "beta": 106.68}, "sites": [["K", "4g", 0, 0.1908, 0], ["K", "4i", 0.2232, 0, 0.4655], ["K", "4i", 0.2897, 0, 0.8993], ["K", "8j", 0.1531, 0.2605, 0.3046], ["H", "4h", 0, 0.292, 0.5], ["Si", "4i", 0.3299, 0, 0.1976], ["O", "4h", 0, 0.1982, 0.5], ["O", "4i", 0.0982, 0, 0.2031], ["O", "4i", 0.4854, 0, 0.3358], ["O", "8j", 0.1277, 0.3697, 0.8759]], "relaxed_in": "r²SCAN", "starting_structure": "a guess, made by putting other elements into another crystal's structure, and relaxing or resizing it with learned potentials"}, "ground_state": {"method": "r²SCAN", "program": "our DFT code", "energy_above_hull_meV_per_atom": 0, "magnetic_order": "none"}, "notes_on_the_results": {"notes": ["The highest energy at which K 3p holds most of the states is −11.87 eV, and the next band begins 6.60 eV above that.", "The rest of the states lies in shells that aren't named, such as most elements' outer s, or in no orbital, as between the atoms. At the conduction-band bottom it is so large that the named shells are a poor description. Most metals' empty p shells aren't projected on, so their neighbours' counts and shares take in part of that weight."]}, "run_times": {"this_property": ["Our DFT code, r²SCAN single point with density of states (24 atoms, 75 k-points, 500-point k-mesh for the density of states): 46 s on 16 vCPUs (Intel Xeon)."]}}